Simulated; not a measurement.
{"material": "F-43m ZnSe(110) on Cmce KO(110)", "family": "junctions of semiconductors and insulators", "design": {"substrate": "KO", "film": "ZnSe", "fit": 1}, "method": "One abrupt interface between two stoichiometric slabs in vacuum, at 0 K, with the film strained to the substrate. Indices are on the axes of each space group's standard setting. Each crystal was relaxed beforehand in r²SCAN+rVV10 in VASP. The learned potential PET-MAD ranked its faces and endings, and with D3 chose the arrangement, and but for magnetic metals and some other magnets set the film's thinning and inner displacements and each slab's far face, which DFT holds as they are. r²SCAN+rVV10 in our DFT code (PAW, 480 eV, dipole correction) relaxed up to 6 Å on each side of the interface, and the same atoms of each slab alone, for up to three pairs of endings. The values are those of the pair with the highest work of separation less the cost of its two cuts, which is the potential's less what the bare slabs gain in DFT. Band edges are those of the unstrained bulk crystals in HSE06, plus any spin–orbit shift from r²SCAN in VASP, lined up by the atoms' potentials in each slab's middle, and followed to the interface along any field there.", "check_against_measurements": {"summary": "The valence offsets were compared with published measurements on 103 pairs, whatever face was measured, and the conduction offsets on 40, many of them derived from measured gaps. They were 0.91 and 0.93 eV off (root mean square). Half of the valence offsets were within 0.38 eV, but 19 missed by over 1 eV, and the worst by 3.9 eV. Sorted afterwards, those with a face that is said to be made neutral by a partly filled plane, or with a warning of a field, did no better than predicting no change, and those with a gap of over 6 eV were about 1.2 eV off. The work and the dipole are unchecked. About a fifth of the library was added after this comparison: most of its magnets, ordered alloys and semimetals, every crystal of over 24 atoms, and those with Pr, Nd or a noble gas.", "properties": {"valence offset": {"bar": "missed, with a mean error in a change of 0.92 eV, against a bar of 0.35 and 1.76 for predicting no change", "least_change_taken_as_resolved": "0.95 eV"}, "conduction offset": {"bar": "missed, with a mean error in a change of 0.70 eV, against a bar of 0.35 and 1.42 for predicting no change", "least_change_taken_as_resolved": "0.95 eV"}}}, "known_limit": "Our DFT code often warns that a k-mesh, which is shifted off Γ, lacks the crystal's symmetry. For 107 bulk crystals with that warning, the HSE06 gaps were within 0.1 eV of VASP's. Its effect on the slabs is untested.", "warnings": ["Nothing tests how far the two crystals would react in time, or whether this interface could be grown. Other faces, endings or oxygen contents can give very different values."], "substrate": {"formula": "KO", "space_group": "Cmce", "lattice_lengths_A": [6.664, 6.911, 6.423], "face": "(110)", "cells_in_the_ending": 1, "outer_planes_before_relaxing": "KO, KO at 0.9 Å, KO at 2.4 Å", "on_the_relaxed_bare_face": "each element's outermost atom lies at a depth of 0.0 Å for K and 0.2 Å for O", "hse06_gap_eV": 4.24, "r2scan_rvv10_gap_without_spin_orbit_coupling_eV": 2.93, "spin_orbit_coupling_included": false, "bare_ionisation_energy_eV": 3.61, "bare_electron_affinity_eV": -0.63}, "film": {"formula": "ZnSe", "space_group": "F-43m", "lattice_lengths_A": [5.645, 5.645, 5.645], "face": "(110)", "cells_in_the_ending": 1, "outer_planes_before_relaxing": "ZnSe, ZnSe at 2.0 Å", "on_the_relaxed_bare_face": "each element's outermost atom lies at a depth of 0.0 Å for Se and 0.6 Å for Zn", "note": "The lattice lengths are the unstrained crystal's, and the bare levels the strained film's.", "hse06_gap_eV": 2.34, "r2scan_rvv10_gap_without_spin_orbit_coupling_eV": 1.87, "spin_orbit_coupling_included": true, "bare_ionisation_energy_eV": 6.16, "bare_electron_affinity_eV": 3.82}, "fit": "4 cells of ZnSe(110) on 3 of KO(110), with [1-10] along [1-1-2], in 92.5 Å² and 176 atoms; the film is strained by +4.2% and −1.5% in the plane and −0.9% along its normal", "values": {"valence_offset_eV": -0.53, "conduction_offset_eV": -2.43, "work_of_separation_J_per_m2": 0.47, "shortest_distance_across_A": 1.98, "interface_dipole_eV": 2.02, "alignment": "staggered (type II), with the lower conduction edge in ZnSe and the higher valence edge in KO"}, "standard_errors": {}, "definitions": {"valence_offset_eV": "The film's valence edge less the substrate's.", "conduction_offset_eV": "The film's conduction edge less the substrate's.", "work_of_separation_J_per_m2": "The energy to part the interface into two relaxed slabs, with the film still strained.", "shortest_distance_across_A": "The shortest distance between an atom of the substrate and one of the film.", "interface_dipole_eV": "How far joining raises the film's levels against the substrate's, from where a common vacuum level puts them."}, "search": ["the learned potential PET-MAD, with D3's dispersion, relaxed 32 placings, and has a work of separation of 0.60 J/m² for this one", "KO ends, before relaxing and in one cell of its face, in KO, KO at 0.9 Å, KO at 2.4 Å", "ZnSe ends, before relaxing and in one cell of its face, in ZnSe, ZnSe at 2.0 Å"], "other_endings": [], "bonding": "shortest distance across 1.98 Å (Zn–O, the film's atom first); contacts within 1.17 times their covalent radii and 0.7 Å of both atoms' shortest: Zn–O 2.2 per nm² at 1.98 Å, Se–K 7.6 per nm² at 3.14–3.50 Å, Zn–K 2.2 per nm² at 3.58–3.73 Å", "structure": {"cell_A": [[4.8, 6.424, 0.0], [-9.6, 6.424, 0.0], [0.0, 0.0, 51.2]], "symbols": "K O O K K O O K K O O K K O O K K O O K K O O K K O O K K O O K K O O K K O O K K O O K K O O K K O O K K O O K K O O K K O O K K O O K K O O K K O O K K O O K K O O K K O O K K O O K K O O K Zn Se Zn Se Zn Se Zn Se Zn Se Zn Se Zn Se Zn Se Zn Se Zn Se Zn Se Zn Se Zn Se Zn Se Zn Se Zn Se Zn Se Zn Se Zn Se Zn Se Zn Se Zn Se Zn Se Zn Se Zn Se Zn Se Zn Se Zn Se Zn Se Zn Se Zn Se Zn Se Zn Se Zn Se Zn Se Zn Se Zn Se Zn Se Zn Se Zn Se", "substrate_atoms": 96, "positions_from_the_learned_potential_A": [[-5.9, 5.01, 6.73], [-8.29, 5.95, 6.88], [-2.58, 6.86, 7.67], [-0.09, 8.03, 7.57], [-3.37, 11.25, 9.19], [-0.95, 10.07, 9.08], [-0.09, 9.18, 9.95], [-2.46, 8.04, 10.01], [-5.69, 4.82, 11.53], [-8.08, 5.98, 11.54], [-2.4, 6.87, 12.39], [-4.79, 8.03, 12.4], [-3.2, 11.24, 13.93], [-0.79, 10.08, 13.94], [-4.71, 9.19, 14.79], [-2.3, 8.03, 14.8], [-5.51, 4.82, 16.33], [-7.9, 5.98, 16.34], [-2.22, 6.87, 17.19], [-4.61, 8.03, 17.2], [-3.03, 11.24, 18.72], [-5.42, 3.66, 18.73], [-4.55, 9.19, 19.58], [-2.14, 8.08, 19.69], [-5.23, 4.79, 21.24], [-7.65, 5.81, 21.14], [-2.05, 7.02, 22.17], [-4.49, 8.05, 22.19], [-2.86, 11.12, 23.6], [-4.98, 3.62, 23.79], [-4.8, 9.36, 24.49], [-1.62, 8.11, 24.81], [3.7, 5.01, 6.73], [1.31, 5.95, 6.88], [-7.38, 6.86, 7.67], [-4.89, 8.03, 7.57], [1.43, 4.82, 9.19], [-5.75, 10.07, 9.08], [-4.89, 9.18, 9.95], [-7.26, 8.04, 10.01], [-5.69, 11.24, 11.53], [1.52, 5.98, 11.54], [-7.2, 6.87, 12.39], [0.01, 1.61, 12.4], [1.6, 4.82, 13.93], [-5.59, 10.08, 13.94], [0.09, 2.77, 14.79], [-7.1, 8.03, 14.8], [-5.51, 11.24, 16.33], [1.7, 5.98, 16.34], [-7.02, 6.87, 17.19], [0.19, 1.61, 17.2], [1.77, 4.82, 18.72], [-5.42, 10.08, 18.73], [0.3, 2.76, 19.5], [-6.87, 7.99, 19.62], [-5.46, 11.19, 21.14], [1.81, 6.02, 21.11], [-6.86, 6.74, 22.03], [0.35, 1.45, 21.63], [1.67, 5.03, 23.69], [-5.44, 10.27, 23.5], [0.56, 2.81, 23.65], [-7.04, 8.19, 24.25], [-1.1, 5.01, 6.73], [-3.49, 5.95, 6.88], [2.22, 6.86, 7.67], [-0.09, 1.61, 7.57], [-3.37, 4.82, 9.19], [-0.95, 3.65, 9.08], [-0.09, 2.76, 9.95], [2.34, 8.04, 10.01], [-0.89, 4.82, 11.53], [-3.28, 5.98, 11.54], [2.4, 6.87, 12.39], [0.01, 8.03, 12.4], [-3.2, 4.82, 13.93], [-0.79, 3.66, 13.94], [0.09, 9.19, 14.79], [-2.3, 1.61, 14.8], [-0.71, 4.82, 16.33], [-3.1, 5.98, 16.34], [2.58, 6.87, 17.19], [0.19, 8.03, 17.2], [-3.03, 4.82, 18.72], [-0.62, 3.66, 18.73], [0.26, 9.2, 19.59], [-2.15, 1.63, 19.59], [-0.55, 4.95, 21.0], [-2.92, 6.1, 21.34], [2.73, 6.86, 21.94], [0.44, 8.08, 22.1], [-2.7, 4.9, 23.77], [-0.55, 3.57, 23.07], [-4.07, 2.73, 24.6], [-1.5, 1.54, 24.23], [-1.49, 9.22, 43.85], [-4.18, 3.73, 44.47], [-5.46, 9.44, 42.44], [-3.09, 10.21, 42.35], [-1.84, 9.43, 40.37], [-1.87, 6.99, 40.41], [-5.45, 9.43, 38.42], [-3.09, 10.21, 38.42], [-1.85, 9.43, 36.44], [-1.89, 6.99, 36.44], [-5.45, 9.43, 34.46], [-3.09, 10.21, 34.46], [-1.85, 9.43, 32.49], [-1.89, 6.99, 32.49], [-5.54, 9.45, 30.44], [-3.17, 10.23, 30.58], [-1.8, 9.5, 28.73], [-1.93, 7.05, 28.66], [-5.05, 9.42, 26.47], [-2.81, 10.3, 26.7], [3.31, 6.01, 43.85], [-8.98, 6.94, 44.47], [-0.66, 6.22, 42.44], [1.71, 6.99, 42.35], [2.96, 6.22, 40.37], [-6.67, 10.2, 40.41], [-0.65, 6.22, 38.42], [1.71, 6.99, 38.42], [2.95, 6.22, 36.44], [-6.69, 10.21, 36.44], [-0.65, 6.22, 34.46], [1.71, 6.99, 34.46], [2.95, 6.22, 32.49], [-6.69, 10.21, 32.49], [-0.6, 6.21, 30.58], [1.76, 6.97, 30.49], [2.93, 6.14, 28.49], [-6.66, 10.13, 28.3], [-0.47, 5.87, 27.22], [1.58, 6.85, 26.57], [-3.89, 6.01, 43.85], [-1.78, 6.94, 44.47], [-7.86, 6.22, 42.44], [-5.49, 6.99, 42.35], [-4.24, 6.22, 40.37], [-4.27, 3.78, 40.41], [-7.85, 6.22, 38.42], [-5.49, 6.99, 38.42], [-4.25, 6.22, 36.44], [-4.29, 3.78, 36.44], [-7.85, 6.22, 34.46], [-5.49, 6.99, 34.46], [-4.25, 6.22, 32.49], [-4.29, 3.78, 32.49], [-7.88, 6.24, 30.53], [-5.52, 7.0, 30.52], [-4.24, 6.2, 28.6], [-4.28, 3.77, 28.59], [-7.3, 6.13, 27.24], [-5.19, 6.92, 26.48], [0.91, 2.8, 43.85], [-6.58, 10.15, 44.47], [-3.06, 3.01, 42.44], [-0.69, 3.78, 42.35], [0.56, 3.01, 40.37], [-9.07, 6.99, 40.41], [-3.05, 3.01, 38.42], [-0.69, 3.78, 38.42], [0.55, 3.01, 36.44], [-9.09, 6.99, 36.44], [-3.05, 3.01, 34.46], [-0.69, 3.78, 34.46], [0.55, 3.01, 32.49], [-9.09, 6.99, 32.49], [-3.0, 3.0, 30.53], [-0.64, 3.78, 30.49], [0.48, 3.05, 28.4], [-9.11, 7.04, 28.51], [-3.43, 2.92, 26.49], [-0.95, 3.72, 26.5]], "relaxed_positions_A": [[-5.9, 5.01, 6.73], [-8.29, 5.95, 6.88], [-2.58, 6.86, 7.67], [-0.09, 8.03, 7.57], [-3.37, 11.25, 9.19], [-0.95, 10.07, 9.08], [-0.09, 9.18, 9.95], [-2.46, 8.04, 10.01], [-5.69, 4.82, 11.53], [-8.08, 5.98, 11.54], [-2.4, 6.87, 12.39], [-4.79, 8.03, 12.4], [-3.2, 11.24, 13.93], [-0.79, 10.08, 13.94], [-4.71, 9.19, 14.79], [-2.3, 8.03, 14.8], [-5.51, 4.82, 16.33], [-7.9, 5.98, 16.34], [-2.22, 6.87, 17.19], [-4.61, 8.03, 17.2], [-3.03, 11.24, 18.72], [-5.42, 3.66, 18.73], [-4.55, 9.19, 19.59], [-2.14, 8.07, 19.68], [-5.23, 4.8, 21.23], [-7.64, 5.82, 21.13], [-2.04, 7.02, 22.17], [-4.48, 8.07, 22.15], [-2.86, 11.14, 23.58], [-4.98, 3.63, 23.8], [-4.76, 9.37, 24.5], [-1.64, 8.1, 24.72], [3.7, 5.01, 6.73], [1.31, 5.95, 6.88], [-7.38, 6.86, 7.67], [-4.89, 8.03, 7.57], [1.43, 4.82, 9.19], [-5.75, 10.07, 9.08], [-4.89, 9.18, 9.95], [-7.26, 8.04, 10.01], [-5.69, 11.24, 11.53], [1.52, 5.98, 11.54], [-7.2, 6.87, 12.39], [0.01, 1.61, 12.4], [1.6, 4.82, 13.93], [-5.59, 10.08, 13.94], [0.09, 2.77, 14.79], [-7.1, 8.03, 14.8], [-5.51, 11.24, 16.33], [1.7, 5.98, 16.34], [-7.02, 6.87, 17.19], [0.19, 1.61, 17.2], [1.77, 4.82, 18.72], [-5.42, 10.08, 18.73], [0.3, 2.77, 19.5], [-6.87, 7.99, 19.61], [-5.46, 11.2, 21.14], [1.81, 6.02, 21.11], [-6.85, 6.74, 22.02], [0.35, 1.46, 21.63], [1.67, 5.02, 23.67], [-5.41, 10.27, 23.51], [0.58, 2.8, 23.66], [-6.99, 8.2, 24.18], [-1.1, 5.01, 6.73], [-3.49, 5.95, 6.88], [2.22, 6.86, 7.67], [-0.09, 1.61, 7.57], [-3.37, 4.82, 9.19], [-0.95, 3.65, 9.08], [-0.09, 2.76, 9.95], [2.34, 8.04, 10.01], [-0.89, 4.82, 11.53], [-3.28, 5.98, 11.54], [2.4, 6.87, 12.39], [0.01, 8.03, 12.4], [-3.2, 4.82, 13.93], [-0.79, 3.66, 13.94], [0.09, 9.19, 14.79], [-2.3, 1.61, 14.8], [-0.71, 4.82, 16.33], [-3.1, 5.98, 16.34], [2.58, 6.87, 17.19], [0.19, 8.03, 17.2], [-3.03, 4.82, 18.72], [-0.62, 3.66, 18.73], [0.26, 9.21, 19.59], [-2.14, 1.63, 19.59], [-0.55, 4.93, 21.02], [-2.93, 6.11, 21.34], [2.72, 6.86, 21.94], [0.44, 8.08, 22.08], [-2.7, 4.89, 23.72], [-0.54, 3.59, 23.12], [-4.08, 2.75, 24.63], [-1.5, 1.54, 24.19], [-1.49, 9.21, 43.87], [-4.19, 3.72, 44.5], [-5.46, 9.43, 42.46], [-3.09, 10.2, 42.38], [-1.84, 9.43, 40.39], [-1.87, 6.98, 40.43], [-5.45, 9.43, 38.44], [-3.09, 10.2, 38.44], [-1.85, 9.43, 36.46], [-1.89, 6.99, 36.46], [-5.45, 9.43, 34.49], [-3.09, 10.2, 34.49], [-1.85, 9.43, 32.51], [-1.89, 6.99, 32.51], [-5.55, 9.44, 30.44], [-3.17, 10.22, 30.61], [-1.8, 9.49, 28.74], [-1.93, 7.04, 28.69], [-5.02, 9.4, 26.47], [-2.78, 10.29, 26.71], [3.31, 6.0, 43.87], [-8.99, 6.93, 44.5], [-0.66, 6.22, 42.46], [1.71, 6.99, 42.38], [2.96, 6.22, 40.39], [-6.67, 10.19, 40.43], [-0.65, 6.21, 38.44], [1.71, 6.99, 38.44], [2.95, 6.21, 36.46], [-6.69, 10.2, 36.46], [-0.65, 6.21, 34.49], [1.71, 6.99, 34.49], [2.95, 6.21, 32.51], [-6.69, 10.2, 32.51], [-0.6, 6.21, 30.6], [1.76, 6.96, 30.51], [2.92, 6.14, 28.48], [-6.66, 10.13, 28.31], [-0.45, 5.86, 27.25], [1.58, 6.86, 26.58], [-3.89, 6.0, 43.87], [-1.79, 6.93, 44.5], [-7.86, 6.22, 42.46], [-5.49, 6.99, 42.38], [-4.24, 6.22, 40.39], [-4.27, 3.77, 40.43], [-7.85, 6.21, 38.44], [-5.49, 6.99, 38.44], [-4.25, 6.21, 36.46], [-4.29, 3.78, 36.46], [-7.85, 6.21, 34.49], [-5.49, 6.99, 34.49], [-4.25, 6.21, 32.51], [-4.29, 3.78, 32.51], [-7.88, 6.23, 30.55], [-5.52, 6.99, 30.54], [-4.25, 6.2, 28.61], [-4.28, 3.76, 28.62], [-7.29, 6.13, 27.28], [-5.19, 6.92, 26.5], [0.91, 2.79, 43.87], [-6.59, 10.15, 44.5], [-3.06, 3.0, 42.46], [-0.69, 3.78, 42.38], [0.56, 3.0, 40.39], [-9.07, 6.98, 40.43], [-3.05, 3.0, 38.44], [-0.69, 3.78, 38.44], [0.55, 3.0, 36.46], [-9.09, 6.99, 36.46], [-3.05, 3.0, 34.49], [-0.69, 3.78, 34.49], [0.55, 3.0, 32.51], [-9.09, 6.99, 32.51], [-2.98, 2.99, 30.55], [-0.63, 3.77, 30.51], [0.48, 3.05, 28.4], [-9.11, 7.03, 28.53], [-3.44, 2.92, 26.49], [-0.96, 3.71, 26.52]], "largest_force_eV_per_A": 0.042}, "run_times": ["structure search with the learned potential PET-MAD and D3 (176 atoms): 507 s on 16 vCPUs (AMD EPYC).", "r²SCAN+rVV10 potentials and edges of a bulk crystal in our DFT code, 2 runs (2 to 8 atoms): 4 to 5 s each on 16 vCPUs (AMD EPYC, Intel Xeon).", "HSE06 band edges of a bulk crystal in our DFT code, 2 runs (2 to 8 atoms): 6 to 7 s each on 16 vCPUs (AMD EPYC).", "r²SCAN+rVV10 relaxation of a slab in our DFT code, 3 runs (80 to 176 atoms): 57 to 1,175 s each on 16 vCPUs (AMD EPYC).", "r²SCAN+rVV10 single point of a slab in our DFT code, 3 runs (80 to 176 atoms): 54 to 555 s each on 16 vCPUs (AMD EPYC)."]}